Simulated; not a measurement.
{"property": "nucleation of a metal on a surface: a small cluster, flat against heaped", "metal": "Ag", "atoms": 4, "substrate": "monolayer WSe₂", "series": ["Ag clusters on monolayer WSe₂, by the number of atoms", "Clusters of 4 atoms on monolayer WSe₂, by the metal", "Clusters of 4 Ag atoms, by the substrate"], "slab": "It's one free-standing layer. Its cell has 48 atoms.", "method": "Plane-wave PAW DFT, with a dipole correction, a 2×2 k-mesh and 0.03 eV of Gaussian smearing, from which the energies are extrapolated to none. r²SCAN+rVV10 (cutoff 450 eV) chose the structures. PBEsol (420 eV) and rev-vdW-DF2 (420 eV) relaxed those again wherever they give a value, with no wider search. Each of these has its own lattice constant. HSE06+D3(BJ) (420 eV) gives single points on r²SCAN+rVV10's structures. In the DFT code each final energy had a search for lower electronic states with collinear spins, which doesn't try every magnetic order. There is no spin–orbit, zero-point or thermal term, and no vibrations were calculated. The free atom is in each method's lowest state, which needn't be the real atom's.", "search": "The learned potentials PET-MAD-S v1.6.0 and PET-OMat-S v1.0.0 (with D3) and a third one relaxed 450 random, grown and altered starts, and any that split or came within 4.3 Å of its periodic image was dropped. r²SCAN+rVV10 at 450 eV on a 1×1 k-mesh shifted off Γ began to relax 13 of their low structures, and went on with 8, of which 3 had the full settings. A potential also chose some of the relaxations' steps, but every structure here ends on DFT's own forces (at most 0.06 eV/Å, or 0.08 in the other relaxed methods).", "definitions": "A cluster is heaped if an atom sits on top of others, or stands over 1.2 Å above one and clearly further from the slab, so an upright one counts. Any other is called flat, and can be tilted, puckered or even three-dimensional. Either may be a saddle. One under which a bond of the slab has parted counts apart, as reacted. Reactions, alloying and defects weren't searched for. But for their difference, the energies are of the lower of flat and heaped, and a positive binding is a gain.", "known_errors": "This method missed our own marks against measurements. In r²SCAN+rVV10, dimers' binding on metals had a median error of 47% (0.09 eV; always guessing the measured median gives 34%), too strong in 6 of 14, with the right sign in 10 of 11 changes over 0.1 eV. Lone atoms' binding, nearly all on metals, had a median error of 26% (0.53 eV; always guessing the measured median gives 15%), too strong in 21 of 26, with the right sign in 48 of 62 changes over 0.1 eV. Whether the flat cluster of six is the lower gave the observed wetting in 50 of 59 pairs, and wrongly said 'wets' in 9 and 'does not wet' in 0, while guessing that metals alone are wetted gets 50. No nitride, silica or passivated face was among these. A search of twice the effort from another seed, on 25 random pairs of this sort, ended over 0.1 eV lower for 8 of 129 structures and as much higher for 1 (by at most 1.2 eV, or 11% of that one's binding against free atoms). It found 6 forms that the first hadn't, and missed 3. With a denser mesh (and a metal one layer thicker) or a wider sheet, the binding per atom of 12 clusters of four against free atoms moved by at most 0.09 eV (2%). Heaped less flat moved by at most 0.11 eV (10% of its mean size), but for one case whose new search missed the lowest heap, by 2.0 eV.", "energies_eV": {"heaped less flat, for the whole cluster (positive if flat is lower)": {"r²SCAN+rVV10": -0.14, "PBEsol": -0.19, "HSE06+D3(BJ)": -0.08}, "binding per atom, against lone adatoms": {"r²SCAN+rVV10": 0.94, "PBEsol": 0.95, "rev-vdW-DF2": 0.88, "HSE06+D3(BJ)": 0.84}, "binding of the last atom, against a lone adatom": {"r²SCAN+rVV10": 1.48, "PBEsol": 1.46, "rev-vdW-DF2": 1.39}, "energy per atom over the bulk metal": {"r²SCAN+rVV10": 1.52, "PBEsol": 1.45, "rev-vdW-DF2": 1.3}, "binding per atom, against free atoms": {"r²SCAN+rVV10": 1.65, "PBEsol": 1.64, "rev-vdW-DF2": 1.47, "HSE06+D3(BJ)": 1.6}, "binding against two clusters, of 2 and 2 atoms": {"r²SCAN+rVV10": 1.39, "PBEsol": 1.36, "rev-vdW-DF2": 1.09, "HSE06+D3(BJ)": 1.13}}, "agreement_on_the_sign": {"heaped less flat, for the whole cluster (positive if flat is lower)": "all 3 DFT methods agree", "binding per atom, against lone adatoms": "all 4 DFT methods agree"}, "changes_of_form": ["In rev-vdW-DF2 the flat cluster became heaped.", "Of the flat structures that r²SCAN+rVV10 followed, 3 became heaped. So the one that is given may be barely stable, or a saddle."], "structures_in_r²SCAN+rVV10": {"surface_cell_ang": [[13.2, 0.0], [6.6, 11.43]], "flat": {"shape": "planar", "raised_atoms": 0, "distances_between_neighbours_ang": [2.62, 2.7, 2.7, 2.71, 2.71], "each_atom's_nearest_in_the_slab_ang": ["Se 2.79", "Se 2.73", "Se 2.84", "Se 2.81"], "heights_over_the_clean_slab's_highest_atom_but_H_ang": [2.78, 2.7, 2.79, 2.73], "largest_move_of_a_slab_atom_but_H_ang": 0.03, "bader_charge_e": 0.2, "atoms'_Hirshfeld_moments_muB": [0.0, 0.0, 0.0, 0.0], "moment_of_the_cell_muB": 0.0, "highest_filled_and_lowest_empty_level_on_the_mesh_from_the_vacuum_eV": [-4.38, -3.73], "binding_within_the_cluster_lifted_off_and_frozen_eV": 5.03, "binding_of_that_frozen_cluster_to_the_slab_eV": 1.43, "distance_to_its_periodic_image_ang": 9.1, "atoms_from_its_middle_ang": ["Ag 1.30 0.10 0.03", "Ag -1.31 -0.10 -0.05", "Ag -0.19 2.36 0.04", "Ag 0.20 -2.36 -0.02"], "nearest_slab_atoms_ang": ["Se -1.77 -0.08 -2.74", "Se 1.58 -0.07 -2.74", "Se -0.10 -2.96 -2.75", "Se -0.09 2.81 -2.76"]}, "heaped": {"shape": "three-dimensional", "raised_atoms": 1, "distances_between_neighbours_ang": [2.62, 2.68, 2.7, 2.73, 2.74], "each_atom's_nearest_in_the_slab_ang": ["Se 3.86", "Se 2.63", "Se 2.88, Se 3.23, Se 3.29", "Se 2.79"], "heights_over_the_clean_slab's_highest_atom_but_H_ang": [3.85, 2.35, 2.47, 2.62], "largest_move_of_a_slab_atom_but_H_ang": 0.03, "bader_charge_e": 0.22, "atoms'_Hirshfeld_moments_muB": [0.0, 0.0, 0.0, 0.0], "moment_of_the_cell_muB": 0.0, "highest_filled_and_lowest_empty_level_on_the_mesh_from_the_vacuum_eV": [-4.27, -3.58], "binding_within_the_cluster_lifted_off_and_frozen_eV": 4.88, "binding_of_that_frozen_cluster_to_the_slab_eV": 1.72, "distance_to_its_periodic_image_ang": 9.2, "atoms_from_its_middle_ang": ["Ag 0.48 0.70 1.03", "Ag -0.75 -1.05 -0.47", "Ag -1.69 1.52 -0.35", "Ag 1.97 -1.16 -0.20"], "nearest_slab_atoms_ang": ["Se -1.31 -2.11 -2.82", "Se 2.01 -2.11 -2.83", "Se -2.97 0.75 -2.82", "Se 0.35 0.75 -2.82", "Se -1.32 3.59 -2.81"]}}, "states_in_HSE06+D3(BJ)": {"flat": {"moment_of_the_cell_muB": 0.0, "highest_filled_and_lowest_empty_level_on_the_mesh_from_the_vacuum_eV": [-4.35, -3.45]}, "heaped": {"moment_of_the_cell_muB": 0.0, "highest_filled_and_lowest_empty_level_on_the_mesh_from_the_vacuum_eV": [-4.23, -3.32]}, "clean slab": {"band_edges_from_the_vacuum_on_a_3x3_mesh_through_Gamma_eV": [-5.48, -3.44]}, "D3's_part_of_heaped_less_flat_which_can_jump_with_coordination_eV": 0.05}, "beyond_DFT": "A repeat in the RPA gave no value.", "lone_adatom": {"binding_against_the_free_atom_eV": {"r²SCAN+rVV10": 0.71, "PBEsol": 0.69, "rev-vdW-DF2": 0.59, "HSE06+D3(BJ)": 0.76}, "in_r²SCAN+rVV10": {"each_atom's_nearest_in_the_slab_ang": ["Se 2.88, Se 2.88, Se 2.88"], "heights_over_the_clean_slab's_highest_atom_but_H_ang": [2.17], "largest_move_of_a_slab_atom_but_H_ang": 0.01, "bader_charge_e": 0.12, "atoms'_Hirshfeld_moments_muB": [0.5], "moment_of_the_cell_muB": 1.0, "highest_filled_and_lowest_empty_level_on_the_mesh_from_the_vacuum_eV": [-4.29, -3.78]}}, "free_atom's_unpaired_electrons": {"r²SCAN+rVV10": 1.0, "PBEsol": 1.0, "rev-vdW-DF2": 1.0, "HSE06+D3(BJ)": 1.0}, "bulk_metal_cohesive_energy_eV": {"r²SCAN+rVV10": 3.17, "PBEsol": 3.09, "rev-vdW-DF2": 2.77}, "clean_slab_in_r²SCAN+rVV10": {"band_edges_from_the_vacuum_on_a_3x3_mesh_through_Gamma_eV": [-5.35, -3.64]}, "other_runs": "Those of the lone adatom, the clean slab and the other references are in this pair's record of two atoms, and each smaller cluster's in its own.", "run_times": ["relaxations with a learned potential, and not DFT, 4 runs (52 atoms): 1 to 10 s each on one shared H100.", "search for a cluster's structures on the learned potential PET-MAD-S v1.6.0 (52 atoms): 245 s on 8 vCPUs (AMD EPYC).", "search for a cluster's structures on the learned potential PET-OMat-S v1.0.0 (52 atoms): 255 s on 8 vCPUs (AMD EPYC).", "r²SCAN+rVV10 points of a first look at a cluster (first steps chosen on PET-MAD-S v1.6.0, corrected to them), in the DFT code, 3 runs (52 atoms): 136 to 344 s each on 8 vCPUs (AMD EPYC).", "r²SCAN+rVV10 points of a first look at a cluster (first steps chosen on PET-OMat-S v1.0.0, corrected to them), in the DFT code, 6 runs (52 atoms): 122 to 166 s each on 8 vCPUs (AMD EPYC).", "r²SCAN+rVV10 points of a first look at a cluster, in the DFT code, 4 runs (52 atoms): 89 to 131 s each on 8 vCPUs (AMD EPYC).", "r²SCAN+rVV10 points that relax a cluster (first steps chosen on PET-MAD-S v1.6.0, corrected to them), in the DFT code, 2 runs (52 atoms): 110 to 121 s each on 8 vCPUs (AMD EPYC).", "r²SCAN+rVV10 points that relax a cluster (first steps chosen on PET-OMat-S v1.0.0, corrected to them), in the DFT code, 4 runs (52 atoms): 29 to 82 s each on 8 vCPUs (AMD EPYC).", "r²SCAN+rVV10 points that relax a cluster, in the DFT code, 2 runs (52 atoms): 49 to 78 s each on 8 vCPUs (AMD EPYC).", "r²SCAN+rVV10 points that relax a cluster, with the search for lower states (first steps chosen on PET-OMat-S v1.0.0, corrected to them), in the DFT code, 2 runs (52 atoms): 332 to 356 s each on 16 vCPUs (AMD EPYC).", "r²SCAN+rVV10 points that relax a cluster, with the search for lower states (first steps chosen on PET-MAD-S v1.6.0, corrected to them), in the DFT code (52 atoms): 326 s on 16 vCPUs (AMD EPYC).", "PBEsol points that relax a cluster, with the search for lower states (first steps chosen on PET-OMat-S v1.0.0, corrected to them), in the DFT code (52 atoms): 129 s on 16 vCPUs (AMD EPYC).", "rev-vdW-DF2 points that relax a cluster, with the search for lower states (first steps chosen on PET-OMat-S v1.0.0, corrected to them), in the DFT code (52 atoms): 298 s on 16 vCPUs (AMD EPYC).", "HSE06+D3(BJ) single point of a cluster on its slab, with the search for lower states, in the DFT code, 2 runs (52 atoms): 42 to 46 s each on one H200.", "r²SCAN+rVV10 single points of a cluster lifted off its slab, with the search for lower states, in the DFT code, 2 runs (4 atoms): 44 to 57 s each on 8 vCPUs (AMD EPYC).", "PBEsol points that relax a cluster, with the search for lower states (first steps chosen on PET-MAD-S v1.6.0, corrected to them), in the DFT code (52 atoms): 212 s on 16 vCPUs (AMD EPYC).", "rev-vdW-DF2 points that relax a cluster, with the search for lower states (first steps chosen on PET-MAD-S v1.6.0, corrected to them), in the DFT code (52 atoms): 174 s on 16 vCPUs (AMD EPYC).", "RPA single points on PBEsol's orbitals in the DFT code, with no result as it passed its time limit: 7,204 s on one H200.", "RPA single points on PBEsol's orbitals in the DFT code, with no result as it ran out of memory: 115 s on 4 vCPUs (AMD EPYC)."]}